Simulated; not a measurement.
{"property": "how strain changes a point defect's energies", "host": "zinc-blende GaSb", "formula": "GaSb", "defect": "Ga on a site of Sb paired with an interstitial H", "symbol": "Ga_Sb–H_i", "method": "Plane-wave PAW DFT, in a supercell of 256 sites with one k-point away from Γ, Gaussian smearing of 0.01 eV and no symmetry, at 0 K and without vibrations, dispersion or spin–orbit coupling. Each charge starts from its own lowest site, structure and spin, which a search of many sites, rebonded shapes and random moves had found in r²SCAN and HSE06, without strain and with an older build. HSE06 relaxed the atoms to 0.005 eV/Å without strain, and to 0.01 at each strain of the series. DD-r²SCAN and r²SCAN each moved the atoms again, without strain. Each method has its own lattice and elastic constants, and its cutoff's middle is 510 eV in HSE06, 570 eV in DD-r²SCAN and 570 eV in r²SCAN. DD-r²SCAN is a dielectric-dependent global hybrid on r²SCAN, whose 6.5% of exact exchange is the inverse of r²SCAN's optical permittivity. Each relaxed cell was searched for lower electronic states. A strained one starts from the unstrained structure and magnetic order, so another form may come lower under strain. Dipoles come from the stress less the perfect supercell's, averaged over the defect's own symmetry. Charged formation energies have Kumagai and Oba's correction, with r²SCAN's static permittivity and its slope in the strain. Their dipoles take the band edge's own slope, in place of the program's estimated offset.", "known_error": "Against measurements, and as a share of their mean size, HSE06 missed the volumes of 12 dopants in Si, Ge, GaAs and diamond by 20% on average, the pressure shifts of 16 levels in Si, Ge, GaAs and InP by 19%, and the traceless dipoles of 6 defects in Si and diamond by 26%, with every clear sign right. Most of those levels' shifts are largely the band's own. No other host was checked, and so no oxide or nitride.", "definitions": "Strain and stress are positive in tension. The conventional cell's a lies along x and its b in the plane of x and y, and tensors are listed as xx, yy, zz, yz, xz and xy. The elastic dipole is minus the formation energy's slope in the strain, with the atoms' chemical potentials fixed. The relaxation volume is that energy's slope in the pressure, where 1 Å³ is 6.24 meV/GPa. It's the crystal's change of volume at a fixed number of sites. An atom's listed neighbours are only its nearest, and may leave out bonds that are over about a tenth longer. A charged defect's values depend on where its electrons go, and have the Fermi level tied to the valence band's top unless they name the conduction band. Where a strain splits either edge, dipoles and slopes take its mean, while the series takes the highest valence state and the lowest conduction one. Under biaxial strain the crystal is a film on the named plane with a free face, and under uniaxial stress a bar along the named direction with free sides, both by linear elasticity. Slopes are for the printed orientation under each equivalent plane or direction. The series takes at each sign the one that lowers the energy most, as if the defect could turn.", "notes": [], "host_crystal": {"space_group": "F-43m", "a_b_c_Å": {"HSE06": [6.141, 6.141, 6.141], "DD-r²SCAN": [6.122, 6.122, 6.122], "r²SCAN": [6.132, 6.132, 6.132]}, "volume_per_atom_Å3": {"HSE06": 28.94, "DD-r²SCAN": 28.68, "r²SCAN": 28.82}, "bulk_modulus_GPa": {"HSE06": 54, "DD-r²SCAN": 55, "r²SCAN": 54}, "elastic_constants_in_HSE06_GPa": {"C11": 87, "C12": 37, "C44": 44}, "band_gap_eV": {"HSE06": 0.73, "DD-r²SCAN": 0.73, "r²SCAN": 0.42}, "gap_under_pressure_meV_per_GPa": {"HSE06": 152.6, "DD-r²SCAN": 144.9, "r²SCAN": 141.1}, "dipole_to_add_per_unit_charge_for_the_conduction_band_in_HSE06_eV": [8.2, 8.2, 8.2, 0.0, 0.0, 0.0]}, "states": [{"charge": -1, "net_spin_μB": 0, "structure_in_HSE06": {"point_group_within_0.04_Å": "3m", "in_words": "One H lies between the sites, with 2 Ga at 1.62 to 1.71 Å. One Ga has 1 H at 1.71 Å and 3 Ga at 2.44 Å, and lies 0.38 Å from a site of Sb, which in the perfect crystal has 4 neighbours at a mean 2.66 Å.", "nearest_atoms_Å": ["H -0.49 0.50 -0.49", "Ga 0.49 -0.50 0.49", "Ga -1.43 1.43 -1.43", "Ga 1.75 -1.75 -1.18", "Ga -1.18 -1.75 1.75", "Ga 1.75 1.17 1.75"]}, "Bader_charges_and_volumes_in_HSE06": "H -0.46 e and 9.2 Å³; Ga +0.25 e and 22.4 Å³; the perfect host's Ga +0.44 e and 20.6 Å³; the perfect host's Sb -0.44 e and 37.3 Å³", "elastic_dipole_eV": {"HSE06": [1.0, 1.0, 1.0, -0.6, 0.6, -0.6], "DD-r²SCAN": [0.5, 0.5, 0.5, -0.6, 0.6, -0.6], "r²SCAN": [0.4, 0.4, 0.4, -0.6, 0.6, -0.6]}, "relaxation_volume_Å3": {"HSE06": 2.9, "DD-r²SCAN": 1.5, "r²SCAN": 1.2}, "relaxation_volume_with_the_Fermi_level_at_the_conduction_band_Å3": {"HSE06": -21.5, "DD-r²SCAN": -21.7, "r²SCAN": -21.4}, "slopes_of_the_formation_energy": {"meV_per_%_of_biaxial_strain": {"(0 0 1), (0 1 0), (1 0 0)": {"HSE06": -11, "DD-r²SCAN": -6, "r²SCAN": -4}}, "meV_per_%_of_strain_under_uniaxial_stress": {"[1 1 0], [1 0 -1], [0 1 1]": {"HSE06": 1, "DD-r²SCAN": 3, "r²SCAN": 4}, "[1 -1 0], [0 1 -1], [1 0 1]": {"HSE06": -12, "DD-r²SCAN": -9, "r²SCAN": -8}}}}], "agreement_of_the_methods": "Each of the defect's volumes and slopes has 3 methods. Of the 4 that aren't close to zero, they agree on every sign, and their range is a median 46% of the largest size.", "series_in_HSE06": {"hydrostatic_pressure": {"volume_change_%": [-1.5, 0.0, 1.5], "pressure_GPa": [0.83, 0.0, -0.77], "band_gap_eV": [0.858, 0.734, 0.611], "charge_-1": {"change_in_formation_energy_meV": [14, 0, -16], "mean_distance_from_H_to_its_2_nearest_Ga_Å": [1.658, 1.666, 1.674], "mean_distance_from_Ga_to_its_1_nearest_H_Å": [1.703, 1.712, 1.721]}}, "biaxial_strain_on_(0 0 1)_unless_another_is_named": {"strain_%": [-2.0, -1.0, 0.0, 1.0, 2.0], "stress_GPa": [-2.0, -0.96, 0.0, 0.9, 1.73], "volume_change_per_unit_strain": 1.16, "band_gap_eV": [0.836, 0.788, 0.734, 0.565, 0.399], "rise_of_the_valence_top_beyond_its_mean_slope_meV": [83, 40, 0, 73, 143], "what_spin–orbit_coupling_would_add_to_that_rise_meV": [4, 1, 0, -34, -59], "charge_-1": {"change_in_formation_energy_meV": [-65, -30, 0, -86, -170], "mean_distance_from_H_to_its_2_nearest_Ga_Å": [1.655, 1.66, 1.666, 1.672, 1.679], "mean_distance_from_Ga_to_its_1_nearest_H_Å": [1.7, 1.705, 1.712, 1.719, 1.727]}}, "uniaxial_stress_along_[1 1 0]_unless_another_is_named": {"strain_%": [-1.0, 0.0, 1.0], "stress_GPa": [-0.93, 0.0, 0.88], "volume_change_per_unit_strain": 0.56, "band_gap_eV": [0.717, 0.734, 0.654], "rise_of_the_valence_top_beyond_its_mean_slope_meV": [61, 0, 34], "what_spin–orbit_coupling_would_add_to_that_rise_meV": [-27, 0, -6], "charge_-1": {"direction": ["[1 1 0]", null, "[1 -1 0]"], "change_in_formation_energy_meV": [-62, 0, -47], "mean_distance_from_H_to_its_2_nearest_Ga_Å": [1.666, 1.666, 1.672], "mean_distance_from_Ga_to_its_1_nearest_H_Å": [1.713, 1.712, 1.72]}}}, "run_times": ["HSE06 relaxation and search for lower states of the perfect supercell, in the DFT code (256 atoms): 140 s on one H200.", "HSE06 relaxation and search for lower states, in the DFT code (257 atoms): 177 s on one H100.", "HSE06 relaxations and searches for lower states under strain of the perfect supercell, in the DFT code, 4 runs (256 atoms): 261 to 527 s each on one H200.", "HSE06 relaxations and searches for lower states under strain, in the DFT code (257 atoms): 1,245 s on one H100.", "DD-r²SCAN relaxation and search for lower states of the perfect supercell, in the DFT code (256 atoms): 174 s on one H200.", "DD-r²SCAN relaxation and search for lower states, in the DFT code (257 atoms): 210 s on one H100.", "r²SCAN relaxation and search for lower states of the perfect supercell, in the DFT code (256 atoms): 449 s on 32 vCPUs (AMD EPYC).", "r²SCAN relaxation and search for lower states, in the DFT code (257 atoms): 1,068 s on 32 vCPUs (AMD EPYC 9755)."]}